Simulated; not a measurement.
{"property": "nucleation of a metal on a surface: a small cluster, flat against heaped", "metal": "Rh", "atoms": 5, "substrate": "Ti(0001)", "series": ["Rh clusters on Ti(0001), by the number of atoms", "Clusters of 5 atoms on Ti(0001), by the metal", "Clusters of 5 Rh atoms, by the substrate"], "slab": "The slab was cut from the bulk crystal, and its lowest 32 atoms are held. Its cell has 64 atoms.", "method": "Plane-wave PAW DFT, with a dipole correction, a 3×3 k-mesh and 0.15 eV of Gaussian smearing, from which the energies are extrapolated to none. PBEsol (cutoff 420 eV) chose the structures. r²SCAN+rVV10 (450 eV) and RPBE (420 eV) relaxed those again wherever they give a value, with no wider search. Each of these has its own lattice constant, with r²SCAN+rVV10's c/a. In the DFT code each final energy had a search for lower electronic states with collinear spins, which doesn't try every magnetic order. There is no spin–orbit, zero-point or thermal term, and no vibrations were calculated. The free atom is in each method's lowest state, which needn't be the real atom's.", "search": "The learned potentials PET-MAD-S v1.6.0 and PET-OMat-S v1.0.0 (with D3) relaxed 272 random, grown and altered starts, and any that split or came within 4.3 Å of its periodic image was dropped. PBEsol at 420 eV on a 2×2 k-mesh shifted off Γ began to relax 12 of their low structures, and went on with 5, of which 2 had the full settings. A potential also chose some of the relaxations' steps, but every structure here ends on DFT's own forces (at most 0.06 eV/Å, or 0.08 in the other relaxed methods).", "definitions": "A cluster is heaped if an atom sits on top of others, or stands over 1.2 Å above one and clearly further from the slab, so an upright one counts. Any other is called flat, and can be tilted, puckered or even three-dimensional. Either may be a saddle. One under which a bond of the slab has parted counts apart, as reacted. Reactions, alloying and defects weren't searched for. But for their difference, the energies are of the lower of flat and heaped, and a positive binding is a gain.", "known_errors": "This method missed our own marks against measurements. In r²SCAN+rVV10, dimers' binding on metals had a median error of 47% (0.09 eV; always guessing the measured median gives 34%), too strong in 6 of 14, with the right sign in 10 of 11 changes over 0.1 eV. Lone atoms' binding, nearly all on metals, had a median error of 26% (0.53 eV; always guessing the measured median gives 15%), too strong in 21 of 26, with the right sign in 48 of 62 changes over 0.1 eV. Whether the flat cluster of six is the lower gave the observed wetting in 50 of 59 pairs, and wrongly said 'wets' in 9 and 'does not wet' in 0, while guessing that metals alone are wetted gets 50. No nitride, silica or passivated face was among these. A search of twice the effort from another seed, on 25 random pairs of this sort, ended over 0.1 eV lower for 8 of 129 structures and as much higher for 1 (by at most 1.2 eV, or 11% of that one's binding against free atoms). It found 6 forms that the first hadn't, and missed 3. With a denser mesh (and a metal one layer thicker) or a wider sheet, the binding per atom of 12 clusters of four against free atoms moved by at most 0.09 eV (2%). Heaped less flat moved by at most 0.11 eV (10% of its mean size), but for one case whose new search missed the lowest heap, by 2.0 eV.", "doubts": ["Some of these results are doubtful; see the notes after them."], "energies_eV": {"binding per atom, against lone adatoms": {"PBEsol": -0.05, "r²SCAN+rVV10": 0.25, "RPBE": -0.05}, "binding of the last atom, against a lone adatom": {"PBEsol": -0.09, "r²SCAN+rVV10": 0.28, "RPBE": -0.14}, "energy per atom over the bulk metal": {"PBEsol": -0.93, "r²SCAN+rVV10": -0.77, "RPBE": -1.12}, "binding per atom, against free atoms": {"PBEsol": 7.61, "r²SCAN+rVV10": 6.56, "RPBE": 6.11}, "binding against two clusters, of 3 and 2 atoms": {"PBEsol": -0.01, "r²SCAN+rVV10": 0.28, "RPBE": -0.09}}, "agreement_on_the_sign": {"binding per atom, against lone adatoms": "the methods disagree"}, "forms_not_found": {"heaped": "Of the heaped structures that PBEsol followed, 1 became flat."}, "structures_in_PBEsol": {"surface_cell_ang": [[11.6, 0.0], [5.8, 10.05]], "flat": {"shape": "planar", "raised_atoms": 0, "distances_between_neighbours_ang": [2.73, 2.79, 2.81, 2.82, 2.84], "each_atom's_nearest_in_the_slab_ang": ["Ti 2.37, Ti 2.45, Ti 2.46", "Ti 2.34, Ti 2.39, Ti 2.43", "Ti 2.28, Ti 2.47, Ti 2.49", "Ti 2.30, Ti 2.42, Ti 2.47", "Ti 2.36, Ti 2.45, Ti 2.54"], "heights_over_the_clean_slab's_highest_atom_but_H_ang": [1.73, 1.68, 1.67, 1.65, 1.71], "largest_move_of_a_slab_atom_but_H_ang": 0.35, "atoms'_Hirshfeld_moments_muB": [0.0, 0.0, 0.0, 0.0, 0.0], "moment_of_the_cell_muB": 11.1, "work_function_eV": 4.44, "binding_within_the_cluster_lifted_off_and_frozen_eV": 9.88, "binding_of_that_frozen_cluster_to_the_slab_eV": 28.16, "distance_to_its_periodic_image_ang": 5.1, "atoms_from_its_middle_ang": ["Rh -0.94 -1.04 0.04", "Rh -3.73 -1.45 -0.01", "Rh 1.78 -1.86 -0.02", "Rh 1.76 3.50 -0.04", "Rh 1.14 0.85 0.02"], "nearest_slab_atoms_ang": ["Ti 1.99 -3.18 -1.87", "Ti 0.50 4.38 -1.74", "Ti -3.79 -3.16 -1.61", "Ti 2.06 1.89 -1.88", "Ti -2.35 -0.59 -1.81", "Ti -5.24 -0.65 -1.67", "Ti 3.40 4.39 -1.58", "Ti 0.58 -0.65 -1.83", "Ti -0.88 -3.01 -1.42", "Ti 3.35 -0.63 -1.48", "Ti -0.73 1.82 -1.39"]}}, "lone_adatom": {"binding_against_the_free_atom_eV": {"PBEsol": 7.66, "r²SCAN+rVV10": 6.31, "RPBE": 6.16}, "in_PBEsol": {"each_atom's_nearest_in_the_slab_ang": ["Ti 2.37, Ti 2.37, Ti 2.37"], "heights_over_the_clean_slab's_highest_atom_but_H_ang": [1.61], "largest_move_of_a_slab_atom_but_H_ang": 0.13, "atoms'_Hirshfeld_moments_muB": [0.0], "moment_of_the_cell_muB": 13.8, "work_function_eV": 4.41}}, "free_atom's_unpaired_electrons": {"PBEsol": 3.0, "r²SCAN+rVV10": 3.0, "RPBE": 3.0}, "bulk_metal_cohesive_energy_eV": {"PBEsol": 6.68, "r²SCAN+rVV10": 5.79, "RPBE": 4.99}, "clean_slab_in_PBEsol": {"work_function_eV": 4.47}, "other_runs": "Those of the lone adatom, the clean slab and the other references are in this pair's record of two atoms, and each smaller cluster's in its own.", "notes_on_the_results": {"doubts": ["Under the lone adatom, the slab's own moment changed by -3 μB in PBEsol.", "Under the flat cluster of 4, the slab's own moment changed by -6 μB in PBEsol.", "With 5 Rh a learned potential gave a lower structure that came too near its periodic image, such as an endless chain, so a larger cell may hold a lower and longer shape.", "The program questioned the state or energy of the lone adatom in PBEsol (unconfirmed_state), the flat cluster of 4 in PBEsol (unconfirmed_state), the flat cluster in PBEsol (unconfirmed_state) and the clean slab in PBEsol (unconfirmed_state).", "The clean slab is magnetic in PBEsol, r²SCAN+rVV10 and RPBE, which may be an artefact, and the energies there include whatever of that magnetism the metal quenches."]}, "run_times": ["search for a cluster's structures on the learned potential PET-MAD-S v1.6.0 (69 atoms): 871 s on 8 vCPUs (AMD EPYC).", "search for a cluster's structures on the learned potential PET-OMat-S v1.0.0 (69 atoms): 464 s on 8 vCPUs (Intel Xeon).", "PBEsol points of a first look at a cluster (first steps chosen on PET-MAD-S v1.6.0, corrected to them), in the DFT code, 6 runs (69 atoms): 258 to 1,010 s each on 8 vCPUs (AMD EPYC, Intel Xeon).", "PBEsol points of a first look at a cluster (first steps chosen on PET-OMat-S v1.0.0, corrected to them), in the DFT code, 6 runs (69 atoms): 322 to 609 s each on 8 vCPUs (AMD EPYC, Intel Xeon).", "PBEsol points that relax a cluster (first steps chosen on PET-OMat-S v1.0.0, corrected to them), in the DFT code, 2 runs (69 atoms): 173 to 934 s each on 8 vCPUs (AMD EPYC, Intel Xeon).", "PBEsol points that relax a cluster (first steps chosen on PET-MAD-S v1.6.0, corrected to them), in the DFT code (69 atoms): 392 s on 8 vCPUs (Intel Xeon).", "PBEsol points that relax a cluster, with the search for lower states (first steps chosen on PET-MAD-S v1.6.0, corrected to them), in the DFT code (69 atoms): 1,662 s on 16 vCPUs (AMD EPYC).", "PBEsol points that relax a cluster, with the search for lower states (first steps chosen on PET-OMat-S v1.0.0, corrected to them), in the DFT code (69 atoms): 2,126 s on 16 vCPUs (Intel Xeon).", "r²SCAN+rVV10 points that relax a cluster, with the search for lower states (first steps chosen on PET-MAD-S v1.6.0, corrected to them), in the DFT code (69 atoms): 1,590 s on 16 vCPUs (Intel Xeon).", "RPBE points that relax a cluster, with the search for lower states (first steps chosen on PET-MAD-S v1.6.0, corrected to them), in the DFT code (69 atoms): 529 s on 16 vCPUs (AMD EPYC).", "PBEsol single points of a cluster lifted off its slab, with the search for lower states, in the DFT code (5 atoms): 79 s on 8 vCPUs (AMD EPYC)."]}